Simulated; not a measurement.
{"formula": "Ba8Bi4Zr3O24", "space_group": "I4/mmm", "property": "Bader charges", "method": {"name": "r²SCAN, with Bader's analysis of the density", "program": "our DFT code", "known_error": "In our tests on over 100 crystals, our DFT code's and VASP's mean charges of an element differed by 0.01 e in the median, and by about 0.3 e at most, in perchlorates, where our DFT code's match a calculation with all the electrons."}, "notes": ["Sites are numbered by element in the order of the structure's list, and are given only where an element's atoms differ by 0.05 e or more.", "A Bader charge is not an oxidation state: in a salt it's usually smaller, and in an alloy it also counts how the atoms share the space.", "Our own script averages the atoms' charges, and gives any maximum of the density on a bond between two like atoms of a non-metal or metalloid to those atoms.", "The values leave out spin–orbit coupling.", "The remaining notes are on the crystal's structure and ground state.", "The gap in r²SCAN is typically 20 to 30% too narrow, by our tests."], "values": {"mean_charges_e": {"Ba": 1.6, "Bi": 2.58, "Zr": 2.65, "O": -1.3}, "charges_of_unlike_sites_e": {"Bi1": 2.55, "Bi2": 2.61, "O1": -1.28, "O2": -1.2, "O3": -1.35, "O4": -1.35, "O5": -1.18, "O6": -1.33}, "mean_basin_volumes_Å3": {"Ba": 23.1, "Bi": 12.1, "Zr": 9.9, "O": 14.3}}, "structure": {"cell": {"a": 8.45, "c": 16.993}, "sites": [["Ba", "16m", 0.2346, 0.2346, 0.3813], ["Bi", "4c", 0, 0.5, 0], ["Bi", "4e", 0, 0, 0.244], ["Zr", "2a", 0, 0, 0], ["Zr", "4d", 0, 0.5, 0.25], ["O", "4e", 0, 0, 0.123], ["O", "4e", 0, 0, 0.3628], ["O", "8g", 0, 0.5, 0.1272], ["O", "8i", 0.2457, 0, 0], ["O", "8j", 0.2363, 0.5, 0], ["O", "16n", 0, 0.2524, 0.2459]], "relaxed_in": "r²SCAN", "starting_structure": "a guess, made by putting other elements into another crystal's structure, and relaxing or resizing it with learned potentials"}, "ground_state": {"method": "r²SCAN", "program": "our DFT code", "energy_above_hull_meV_per_atom": 0, "magnetic_order": "none"}, "run_times": {"this_property": ["Our DFT code, r²SCAN single point with Bader charges (39 atoms, 75 k-points): 19 s on 16 vCPUs (AMD EPYC)."]}}